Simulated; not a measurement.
{"formula": "RaAg6Cl8", "space_group": "R-3", "property": "orbital make-up of the electronic states", "method": {"name": "r²SCAN+rVV10, with Löwdin's projections of the states", "program": "our DFT code", "known_error": "In our tests on 61 crystals, our DFT code and VASP agreed within 0.05 eV on a centre and 1 point on a share nine times in ten, but another choice of orbitals often changes a share by 10 to 60% of itself, and typically moves a centre by 0.1 eV, or by 0.3 for an early metal's d and 0.7 for a metal's p."}, "notes": ["Our DFT code projects the states on free atoms' orbitals, made orthogonal by Löwdin's method, and our own script averages over energy, so counts and shares are approximate.", "A shell's centre is the mean energy of the middle 80% of its filled states, over all its element's atoms, and its marks are the means around their 10% and 90% points. Its count includes its share of the bonds, so a formally empty shell has one too.", "Energies are from the valence-band top, and states are counted down to −12 eV, or −17 for Cl 3p. A shell may have gaps between its marks, so its centre is a mean and needn't be a level. Weight in a distant band can pull a mark far out, and the centre too.", "The shares of the highest filled and the lowest empty state are means over any states that are degenerate with them. Those within 0.3 eV can differ, since a flatter band nearby can outweigh that state.", "The empty d shell of Ra is projected on for the shares, and not for the counts.", "The d shell of Ra is wide enough to take in part of the neighbours' states, so its weight in the filled states can be too high.", "The values leave out spin–orbit coupling.", "The remaining notes are on the crystal's structure and ground state.", "Nearly all the compounds of Ra from which the hull is built are copies of like elements' compounds, so a missing competing phase is likelier than usual.", "r²SCAN+rVV10 puts Cu's and Ag's filled d levels too high, so such a compound's gap is typically 1 to 2 eV too narrow, and can close."], "caution": "Some of these results are doubtful; see the notes after them.", "structure": {"cell": {"a": 10.911, "c": 10.864}, "sites": [["Ag", "18f", 0.0156, 0.2346, 0.3489], ["Ra", "3a", 0, 0, 0], ["Cl", "6c", 0, 0, 0.3023], ["Cl", "18f", 0.0289, 0.5913, 0.775]], "relaxed_in": "r²SCAN+rVV10", "starting_structure": "a guess, made by putting other elements into another crystal's structure, with its cell estimated from like compounds, by learned potentials and a fit to DFT's volumes"}, "values": {"filled_shells": {"Ag 4d": {"electrons_per_atom": 9.9, "centre_eV": -2.01, "lower_mark_eV": -3.8, "upper_mark_eV": -0.6}, "Cl 3p": {"electrons_per_atom": 5.6, "centre_eV": -2.8, "lower_mark_eV": -4.3, "upper_mark_eV": -0.6}}, "shares_within_0.3_eV_of_the_valence_band_top_percent": {"Ag 4d": 52, "Cl 3p": 46, "the rest": 1}, "shares_within_0.3_eV_of_the_conduction_band_bottom_percent": {"Cl 3p": 7, "Ag 4d": 3, "the rest": 90}, "shares_of_the_highest_filled_state_percent": {"Ag 4d": 52, "Cl 3p": 47, "the rest": 1}, "shares_of_the_lowest_empty_state_percent": {"Cl 3p": 4, "Ag 4d": 3, "the rest": 93}}, "ground_state": {"method": "r²SCAN+rVV10", "program": "our DFT code", "energy_above_hull_meV_per_atom": 42, "magnetic_order": "none"}, "notes_on_the_results": {"notes": ["The rest of the states lies in shells that aren't named, such as most elements' outer s, or in no orbital, as between the atoms. At the conduction-band bottom it is so large that the named shells are a poor description. Most metals' empty p shells aren't projected on, so their neighbours' counts and shares take in part of that weight."]}, "run_times": {"this_property": ["Our DFT code, r²SCAN+rVV10 single point with density of states, 2 runs (15 atoms, 4×4×4 k-mesh, 8×8×8 k-mesh for the density of states): 48 to 58 s each on 16 vCPUs (Intel Xeon).", "Of these, the runs added for the analysis of the shells (methods run: r²SCAN+rVV10) used 15 vCPU-minutes.", "Of these, the runs added for the analysis of the band edges (methods run: r²SCAN+rVV10) used 13 vCPU-minutes.", "A calculation may also rest on runs that weren't added for it."]}}